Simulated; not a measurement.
{"material": "P6/mmm TaB₂(0001) on Pmc2₁ ScAlN₂(010) [wurtzite (10-10)]", "family": "metals on semiconductors and insulators", "design": {"substrate": "ScAlN2", "film": "TaB2", "fit": 1}, "method": "One abrupt interface between two stoichiometric slabs in vacuum, at 0 K, with the film strained to the substrate. Indices are on the axes of each space group's standard setting. Each crystal was relaxed beforehand in r²SCAN+rVV10 in VASP. The learned potential PET-MAD ranked its faces and endings, and with D3 chose the arrangement, and but for magnetic metals and some other magnets set the film's thinning and inner displacements and each slab's far face, which DFT holds as they are. r²SCAN+rVV10 in our DFT code (PAW, 480 eV, dipole correction) relaxed up to 6 Å on each side of the interface, and the same atoms of each slab alone, for up to three pairs of endings. The values are those of the pair with the highest work of separation less the cost of its two cuts, which is the potential's less what the bare slabs gain in DFT. Band edges are those of the unstrained bulk crystals in HSE06, plus any spin–orbit shift from r²SCAN in VASP, lined up by the atoms' potentials in each slab's middle, and followed to the interface along any field there.", "check_against_measurements": {"summary": "The barriers were compared with published measurements on 249 pairs, whatever face was measured and with a pair's two barriers related by its measured gap, and were 0.45 eV off for electrons and 0.53 for holes (root mean square), with the largest misses on wide gaps. Their differences between two substrates under one metal beat predicting none, though for electrons only narrowly without the gaps of over 5 eV, but those between two metals on one substrate didn't: they were 0.44 eV off against 0.38, though 70% of those measured at 0.2 eV or more had the right sign. The works were compared with those of 62 pairs, mostly from liquid drops on ceramics or glass and then raised by 28% (the median by which the solid metals' calculated surface energies exceed their liquids' measured surface tensions), and were 0.76 J/m² too high on average, most of all on nitrides, SiC and diamond, and their differences were worse than predicting none (1.04 against 0.54 J/m²). The dipole is unchecked. Where two metals' barriers were calculated to differ by 0.65 eV or more, the measured difference was typically a third of that, so a ranking of metals is the calculation's, and may not hold in real contacts. The 25 electron barriers that were calculated at 0.6 eV or less, with 1.5 eV or more for holes, were 0.5 eV too low on average. About a fifth of the library was added after this comparison: most of its magnets, ordered alloys and semimetals, every crystal of over 24 atoms, and those with Pr, Nd or a noble gas. Eleven electron barriers with those metals, seven of them Cr's, were then 0.77 eV off, or 0.43 without Cr on BN, which was 2.2 eV too low. Three more were stopped unfinished.", "properties": {"electron barrier": {"bar": "missed, with an error in a change of substrate of 0.63 eV, against a bar of 0.40 and 1.31 for predicting no change", "least_change_taken_as_resolved": "0.65 eV"}, "hole barrier": {"bar": "missed, with an error in a change of substrate of 0.80 eV, against a bar of 0.40 and 1.71 for predicting no change", "least_change_taken_as_resolved": "0.8 eV"}}, "failed": {"a barrier's change between two metals on one substrate": "an error of 0.44 eV, against a bar of 0.40 and 0.38 for predicting no change", "work of separation": "an error in a change of 1.04 J/m², against a bar of 0.45 and 0.54 for predicting no change"}}, "known_limit": "Against measurements of liquid metals on crystals with a gap, this method's works of separation did worse than predicting no change. They are those of ideal, clean faces, and can be many times the measured ones, above all on diamond, SiC and nitrides.", "warnings": ["Under this face, ScAlN₂'s ordered cell has planes with unlike shares of Sc and Al, where a random alloy's are alike. So its bare levels and the values belong to this ordering and ending, and needn't be the alloy's.", "ScAlN₂ is a small ordered cell, which stands for a crystal whose mixed atoms are usually disordered. Its gap and band edges may differ from a random one's by a few tenths of an eV.", "Nothing tests how far the two crystals would react in time, or whether this interface could be grown. Other faces, endings or oxygen contents can give very different values."], "substrate": {"formula": "ScAlN2", "space_group": "Pmc2_1", "lattice_lengths_A": [3.322, 5.916, 4.934], "face": "(010)", "cells_in_the_ending": 1, "outer_planes_before_relaxing": "ScN, AlN at 1.0 Å, AlN at 2.8 Å", "on_the_relaxed_bare_face": "each element's outermost atom lies at a depth of 0.0 Å for Sc, 0.0 Å for N and 0.9 Å for Al", "hse06_gap_eV": 4.21, "r2scan_rvv10_gap_without_spin_orbit_coupling_eV": 3.37, "spin_orbit_coupling_included": false, "bare_ionisation_energy_eV": 4.51, "bare_electron_affinity_eV": 0.3}, "film": {"formula": "TaB2", "space_group": "P6/mmm", "lattice_lengths_A": [3.082, 3.082, 3.31], "face": "(0001)", "cells_in_the_ending": 1, "outer_planes_before_relaxing": "Ta, B₂ at 1.7 Å", "on_the_relaxed_bare_face": "each element's outermost atom lies at a depth of 0.0 Å for Ta and 1.5 Å for B", "note": "The lattice lengths are the unstrained crystal's, and the bare levels the strained film's.", "bare_work_function_eV": 4.91}, "fit": "10 cells of TaB₂(0001) on 5 of ScAlN₂(010), with [14-50] along [201], in 81.9 Å² and 280 atoms; the film is strained by +2.2% and −2.5% in the plane and +0.3% along its normal", "values": {"electron_barrier_eV": 1.53, "hole_barrier_eV": 2.67, "work_of_separation_J_per_m2": 2.39, "shortest_distance_across_A": 2.15, "interface_dipole_eV": 3.07}, "standard_errors": {}, "definitions": {"electron_barrier_eV": "The substrate's conduction edge less the Fermi level.", "hole_barrier_eV": "The Fermi level less the substrate's valence edge.", "work_of_separation_J_per_m2": "The energy to part the interface into two relaxed slabs, with the film still strained.", "shortest_distance_across_A": "The shortest distance between an atom of the substrate and one of the film.", "interface_dipole_eV": "How far joining raises the film's levels against the substrate's, from where a common vacuum level puts them."}, "search": ["the learned potential PET-MAD, with D3's dispersion, relaxed 32 placings of 2 pairs of endings, and has a work of separation of 2.57 J/m² for this one", "ScAlN₂ ends, before relaxing and in one cell of its face, in ScN, AlN at 1.0 Å, AlN at 2.8 Å", "TaB₂ ends, before relaxing and in one cell of its face, in Ta, B₂ at 1.7 Å", "ScAlN₂'s indices are on its ordered cell's axes, and its (010) is the (10-10) face of its parent wurtzite"], "other_endings": ["in the same DFT with TaB₂ ending in B₂, Ta at 1.7 Å, which ranks 0.14 J/m² behind: electron barrier 2.10 eV, hole barrier 2.11 eV, dipole +3.89 eV and work of separation 2.19 J/m², with a bare work function of 6.29 eV for TaB₂ and B–N nearest across (its joined cell's furthest atom, of B, moved 0.53 Å)"], "bonding": "shortest distance across 2.15 Å (Ta–N, the film's atom first); contacts within 1.17 times their covalent radii and 0.7 Å of both atoms' shortest: Ta–N 9.8 per nm² at 2.15–2.80 Å, Ta–Sc 9.8 per nm² at 2.76–3.29 Å, Ta–Al 2.4 per nm² at 2.99–3.20 Å", "structure": {"cell_A": [[-6.643, 4.934, 0.0], [-3.322, -9.868, 0.0], [0.0, 0.0, 50.4]], "symbols": "Sc N Al N N Al N Sc Sc N Al N N Al N Sc Sc N Al N N Al N Sc Sc N Al N N Al N Sc Sc N Al N N Al N Sc Sc N Al N N Al N Sc Sc N Al N N Al N Sc Sc N Al N N Al N Sc Sc N Al N N Al N Sc Sc N Al N N Al N Sc Sc N Al N N Al N Sc Sc N Al N N Al N Sc Sc N Al N N Al N Sc Sc N Al N N Al N Sc Sc N Al N N Al N Sc Sc N Al N N Al N Sc Sc N Al N N Al N Sc Sc N Al N N Al N Sc Sc N Al N N Al N Sc Sc N Al N N Al N Sc B B Ta B B Ta B B Ta B B Ta B B Ta B B Ta B B Ta B B Ta B B Ta B B Ta B B Ta B B Ta B B Ta B B Ta B B Ta B B Ta B B Ta B B Ta B B Ta B B Ta B B Ta B B Ta B B Ta B B Ta B B Ta B B Ta B B Ta B B Ta B B Ta B B Ta B B Ta B B Ta B B Ta B B Ta B B Ta B B Ta B B Ta B B Ta B B Ta B B Ta", "substrate_atoms": 160, "positions_from_the_learned_potential_A": [[-6.65, -4.96, 7.62], [-6.65, -2.07, 7.64], [-4.99, -2.5, 8.48], [-4.99, -4.42, 8.63], [-4.99, -1.96, 10.3], [-4.99, -0.09, 10.42], [-6.65, -4.63, 11.32], [-6.65, -2.46, 11.37], [-6.64, -4.93, 13.44], [-6.64, -2.16, 13.49], [-4.98, -2.56, 14.41], [-4.98, -4.44, 14.53], [-4.98, -1.97, 16.18], [-4.98, -0.09, 16.3], [-6.64, -4.63, 17.23], [-6.64, -2.46, 17.28], [-6.64, -4.93, 19.35], [-6.64, -2.16, 19.4], [-4.98, -2.56, 20.33], [-4.98, -4.44, 20.45], [-4.98, -1.97, 22.1], [-4.98, -0.09, 22.22], [-6.64, -4.63, 23.15], [-6.64, -2.46, 23.19], [-6.63, -4.91, 25.28], [-6.63, -2.17, 25.3], [-4.98, -2.53, 26.18], [-4.97, -4.41, 26.46], [-5.01, -1.85, 27.9], [-5.0, -0.01, 28.2], [-6.67, -4.69, 29.47], [-6.62, -2.49, 28.94], [-6.65, -0.03, 7.62], [-6.65, 2.86, 7.64], [-4.99, 2.43, 8.48], [-4.99, 0.51, 8.63], [-4.99, 2.97, 10.3], [-8.31, -5.02, 10.42], [-6.65, 0.31, 11.32], [-6.65, 2.47, 11.37], [-6.64, 0.0, 13.44], [-6.64, 2.77, 13.49], [-4.98, 2.38, 14.41], [-4.98, 0.5, 14.53], [-4.98, 2.96, 16.18], [-8.3, -5.03, 16.3], [-6.64, 0.31, 17.23], [-6.64, 2.47, 17.28], [-6.64, 0.0, 19.35], [-6.64, 2.77, 19.4], [-4.98, 2.38, 20.33], [-4.98, 0.5, 20.45], [-4.98, 2.96, 22.1], [-8.3, -5.03, 22.22], [-6.64, 0.31, 23.15], [-6.64, 2.47, 23.19], [-6.64, -0.0, 25.26], [-6.65, 2.79, 25.3], [-4.98, 2.38, 26.16], [-5.0, 0.52, 26.39], [-4.95, 2.96, 27.9], [-8.27, -5.09, 28.2], [-6.65, 0.29, 29.45], [-6.71, 2.65, 28.9], [-3.33, -4.96, 7.62], [-3.33, -2.07, 7.64], [-1.67, -2.5, 8.48], [-1.67, -4.42, 8.63], [-1.67, -1.96, 10.3], [-1.67, -0.09, 10.42], [-3.33, -4.63, 11.32], [-3.33, -2.46, 11.37], [-3.32, -4.93, 13.44], [-3.32, -2.16, 13.49], [-1.66, -2.56, 14.41], [-1.66, -4.44, 14.53], [-1.66, -1.97, 16.18], [-1.66, -0.09, 16.3], [-3.32, -4.63, 17.23], [-3.32, -2.46, 17.28], [-3.32, -4.93, 19.35], [-3.32, -2.16, 19.4], [-1.66, -2.56, 20.33], [-1.66, -4.44, 20.45], [-1.66, -1.97, 22.1], [-1.66, -0.09, 22.22], [-3.32, -4.63, 23.15], [-3.32, -2.46, 23.19], [-3.32, -4.92, 25.26], [-3.34, -2.16, 25.28], [-1.68, -2.55, 26.15], [-1.66, -4.43, 26.39], [-1.76, -1.95, 27.88], [-1.72, -0.11, 28.09], [-3.3, -4.57, 29.22], [-3.41, -2.4, 28.99], [-3.33, -0.03, 7.62], [-6.65, -7.01, 7.64], [-4.99, -7.44, 8.48], [-1.67, 0.51, 8.63], [-4.99, -6.9, 10.3], [-4.99, -5.02, 10.42], [-3.33, 0.31, 11.32], [-6.65, -7.4, 11.37], [-3.32, 0.0, 13.44], [-6.64, -7.09, 13.49], [-4.98, -7.49, 14.41], [-1.66, 0.5, 14.53], [-4.98, -6.9, 16.18], [-4.98, -5.03, 16.3], [-3.32, 0.31, 17.23], [-6.64, -7.4, 17.28], [-3.32, 0.0, 19.35], [-6.64, -7.09, 19.4], [-4.98, -7.49, 20.33], [-1.66, 0.5, 20.45], [-4.98, -6.9, 22.1], [-4.98, -5.03, 22.22], [-3.32, 0.31, 23.15], [-6.64, -7.4, 23.19], [-3.34, 0.0, 25.25], [-6.63, -7.07, 25.3], [-4.96, -7.48, 26.16], [-1.66, 0.52, 26.34], [-4.88, -6.89, 27.93], [-4.84, -5.08, 28.19], [-3.31, 0.39, 29.07], [-6.58, -7.41, 28.88], [-6.65, 4.9, 7.62], [-3.33, -7.01, 7.64], [-8.31, -2.5, 8.48], [-8.31, -4.42, 8.63], [-8.31, -1.96, 10.3], [-8.31, -0.09, 10.42], [-3.33, -9.56, 11.32], [-3.33, -7.4, 11.37], [-3.32, -9.86, 13.44], [-3.32, -7.09, 13.49], [-8.3, -2.56, 14.41], [-8.3, -4.44, 14.53], [-8.3, -1.97, 16.18], [-8.3, -0.09, 16.3], [-3.32, -9.56, 17.23], [-3.32, -7.4, 17.28], [-3.32, -9.86, 19.35], [-3.32, -7.09, 19.4], [-8.3, -2.56, 20.33], [-8.3, -4.44, 20.45], [-8.3, -1.97, 22.1], [-8.3, -0.09, 22.22], [-3.32, -9.56, 23.15], [-3.32, -7.4, 23.19], [-9.94, -4.92, 25.26], [-3.3, -7.08, 25.29], [-8.29, -2.53, 26.18], [-8.28, -4.4, 26.46], [-8.29, -1.9, 27.93], [-1.7, -5.0, 28.17], [-3.36, -9.83, 29.05], [-3.23, -7.65, 28.93], [-3.71, -0.96, 42.78], [-1.94, -0.63, 42.78], [-3.16, 0.68, 41.15], [-3.71, -0.96, 39.51], [-1.94, -0.63, 39.51], [-3.16, 0.69, 37.86], [-3.71, -0.96, 36.2], [-1.94, -0.63, 36.2], [-3.16, 0.68, 34.57], [-3.71, -0.95, 32.93], [-1.92, -0.61, 32.94], [-3.17, 0.61, 31.2], [-0.72, -1.95, 42.78], [-5.59, 3.32, 42.78], [-0.17, -0.3, 41.15], [-0.72, -1.95, 39.51], [-5.6, 3.32, 39.51], [-0.17, -0.3, 37.86], [-0.72, -1.94, 36.2], [-5.6, 3.31, 36.2], [-0.16, -0.3, 34.57], [-0.68, -1.93, 32.94], [-5.59, 3.33, 32.89], [-0.16, -0.27, 31.21], [-3.05, -3.92, 42.78], [-1.27, -3.59, 42.78], [-2.49, -2.28, 41.15], [-3.05, -3.92, 39.51], [-1.28, -3.59, 39.51], [-2.5, -2.28, 37.86], [-3.05, -3.92, 36.2], [-1.28, -3.59, 36.2], [-2.49, -2.28, 34.55], [-3.05, -3.93, 32.9], [-1.27, -3.62, 32.92], [-2.43, -2.24, 31.53], [-5.37, -5.9, 42.78], [-3.6, -5.56, 42.78], [-4.82, -4.25, 41.15], [-5.37, -5.89, 39.51], [-3.6, -5.57, 39.51], [-4.82, -4.25, 37.86], [-5.37, -5.89, 36.2], [-3.6, -5.57, 36.2], [-4.81, -4.25, 34.55], [-5.38, -5.87, 32.92], [-3.6, -5.55, 32.9], [-4.78, -4.25, 31.22], [-4.38, 2.0, 42.78], [-5.92, -7.54, 42.78], [-7.15, -6.22, 41.15], [-4.38, 2.0, 39.51], [-5.93, -7.54, 39.51], [-7.15, -6.22, 37.86], [-4.38, 2.0, 36.2], [-5.93, -7.54, 36.2], [-7.15, -6.22, 34.54], [-4.37, 1.98, 32.89], [-5.96, -7.55, 32.92], [-7.12, -6.17, 31.38], [-6.7, 0.02, 42.78], [-4.93, 0.36, 42.78], [-6.15, 1.67, 41.15], [-6.7, 0.03, 39.51], [-4.93, 0.35, 39.51], [-6.15, 1.67, 37.86], [-6.7, 0.03, 36.2], [-4.93, 0.35, 36.2], [-6.14, 1.66, 34.54], [-6.73, 0.01, 32.91], [-4.91, 0.35, 32.91], [-6.16, 1.62, 31.4], [-2.38, -6.88, 42.78], [-7.25, -1.62, 42.78], [-1.83, -5.24, 41.15], [-2.39, -6.88, 39.51], [-7.26, -1.62, 39.51], [-1.83, -5.24, 37.86], [-2.38, -6.88, 36.2], [-7.26, -1.62, 36.2], [-1.84, -5.24, 34.55], [-2.39, -6.86, 32.89], [-7.28, -1.62, 32.89], [-1.89, -5.21, 31.18], [-1.39, 1.01, 42.78], [-2.93, -8.52, 42.78], [-4.16, -7.21, 41.15], [-1.39, 1.01, 39.51], [-2.94, -8.53, 39.51], [-4.16, -7.21, 37.86], [-1.39, 1.02, 36.2], [-2.94, -8.53, 36.2], [-4.16, -7.21, 34.54], [-1.4, 1.0, 32.91], [-2.95, -8.53, 32.92], [-4.21, -7.21, 31.5], [-6.04, -2.94, 42.78], [-4.26, -2.6, 42.78], [-5.48, -1.29, 41.15], [-6.04, -2.93, 39.51], [-4.27, -2.61, 39.51], [-5.48, -1.29, 37.86], [-6.04, -2.93, 36.2], [-4.27, -2.61, 36.2], [-5.49, -1.29, 34.54], [-6.03, -2.94, 32.9], [-4.27, -2.62, 32.91], [-5.51, -1.27, 31.39], [-8.36, -4.91, 42.78], [-6.59, -4.58, 42.78], [-7.81, -3.26, 41.15], [-8.36, -4.91, 39.51], [-6.59, -4.58, 39.51], [-7.81, -3.26, 37.86], [-8.36, -4.9, 36.2], [-6.59, -4.58, 36.2], [-7.81, -3.26, 34.54], [-8.38, -4.91, 32.91], [-6.57, -4.57, 32.91], [-7.8, -3.29, 31.41]], "relaxed_positions_A": [[-6.65, -4.96, 7.62], [-6.65, -2.07, 7.64], [-4.99, -2.5, 8.48], [-4.99, -4.42, 8.63], [-4.99, -1.96, 10.3], [-4.99, -0.09, 10.42], [-6.65, -4.63, 11.32], [-6.65, -2.46, 11.37], [-6.64, -4.93, 13.44], [-6.64, -2.16, 13.49], [-4.98, -2.56, 14.41], [-4.98, -4.44, 14.53], [-4.98, -1.97, 16.18], [-4.98, -0.09, 16.3], [-6.64, -4.63, 17.23], [-6.64, -2.46, 17.28], [-6.64, -4.93, 19.35], [-6.64, -2.16, 19.4], [-4.98, -2.56, 20.33], [-4.98, -4.44, 20.45], [-4.98, -1.97, 22.1], [-4.98, -0.09, 22.22], [-6.64, -4.63, 23.15], [-6.64, -2.46, 23.19], [-6.61, -4.91, 25.3], [-6.62, -2.17, 25.29], [-4.97, -2.53, 26.23], [-4.95, -4.41, 26.46], [-5.0, -1.87, 27.96], [-5.0, -0.01, 28.23], [-6.6, -4.83, 29.24], [-6.59, -2.62, 28.95], [-6.65, -0.03, 7.62], [-6.65, 2.86, 7.64], [-4.99, 2.43, 8.48], [-4.99, 0.51, 8.63], [-4.99, 2.97, 10.3], [-8.31, -5.02, 10.42], [-6.65, 0.31, 11.32], [-6.65, 2.47, 11.37], [-6.64, 0.0, 13.44], [-6.64, 2.77, 13.49], [-4.98, 2.38, 14.41], [-4.98, 0.5, 14.53], [-4.98, 2.96, 16.18], [-8.3, -5.03, 16.3], [-6.64, 0.31, 17.23], [-6.64, 2.47, 17.28], [-6.64, 0.0, 19.35], [-6.64, 2.77, 19.4], [-4.98, 2.38, 20.33], [-4.98, 0.5, 20.45], [-4.98, 2.96, 22.1], [-8.3, -5.03, 22.22], [-6.64, 0.31, 23.15], [-6.64, 2.47, 23.19], [-6.64, -0.0, 25.28], [-6.64, 2.77, 25.28], [-4.97, 2.36, 26.16], [-4.98, 0.49, 26.38], [-4.96, 2.94, 27.88], [-8.26, -5.11, 28.16], [-6.64, 0.39, 29.36], [-6.69, 2.65, 28.92], [-3.33, -4.96, 7.62], [-3.33, -2.07, 7.64], [-1.67, -2.5, 8.48], [-1.67, -4.42, 8.63], [-1.67, -1.96, 10.3], [-1.67, -0.09, 10.42], [-3.33, -4.63, 11.32], [-3.33, -2.46, 11.37], [-3.32, -4.93, 13.44], [-3.32, -2.16, 13.49], [-1.66, -2.56, 14.41], [-1.66, -4.44, 14.53], [-1.66, -1.97, 16.18], [-1.66, -0.09, 16.3], [-3.32, -4.63, 17.23], [-3.32, -2.46, 17.28], [-3.32, -4.93, 19.35], [-3.32, -2.16, 19.4], [-1.66, -2.56, 20.33], [-1.66, -4.44, 20.45], [-1.66, -1.97, 22.1], [-1.66, -0.09, 22.22], [-3.32, -4.63, 23.15], [-3.32, -2.46, 23.19], [-3.31, -4.91, 25.29], [-3.32, -2.18, 25.28], [-1.67, -2.56, 26.19], [-1.64, -4.44, 26.42], [-1.75, -1.93, 27.89], [-1.72, -0.09, 28.14], [-3.26, -4.65, 29.24], [-3.36, -2.46, 29.02], [-3.33, -0.03, 7.62], [-6.65, -7.01, 7.64], [-4.99, -7.44, 8.48], [-1.67, 0.51, 8.63], [-4.99, -6.9, 10.3], [-4.99, -5.02, 10.42], [-3.33, 0.31, 11.32], [-6.65, -7.4, 11.37], [-3.32, 0.0, 13.44], [-6.64, -7.09, 13.49], [-4.98, -7.49, 14.41], [-1.66, 0.5, 14.53], [-4.98, -6.9, 16.18], [-4.98, -5.03, 16.3], [-3.32, 0.31, 17.23], [-6.64, -7.4, 17.28], [-3.32, 0.0, 19.35], [-6.64, -7.09, 19.4], [-4.98, -7.49, 20.33], [-1.66, 0.5, 20.45], [-4.98, -6.9, 22.1], [-4.98, -5.03, 22.22], [-3.32, 0.31, 23.15], [-6.64, -7.4, 23.19], [-3.32, -0.01, 25.27], [-6.61, -7.08, 25.28], [-4.94, -7.5, 26.17], [-1.65, 0.49, 26.33], [-4.86, -6.94, 27.91], [-4.86, -5.13, 28.22], [-3.32, 0.43, 29.09], [-6.58, -7.33, 28.92], [-6.65, 4.9, 7.62], [-3.33, -7.01, 7.64], [-8.31, -2.5, 8.48], [-8.31, -4.42, 8.63], [-8.31, -1.96, 10.3], [-8.31, -0.09, 10.42], [-3.33, -9.56, 11.32], [-3.33, -7.4, 11.37], [-3.32, -9.86, 13.44], [-3.32, -7.09, 13.49], [-8.3, -2.56, 14.41], [-8.3, -4.44, 14.53], [-8.3, -1.97, 16.18], [-8.3, -0.09, 16.3], [-3.32, -9.56, 17.23], [-3.32, -7.4, 17.28], [-3.32, -9.86, 19.35], [-3.32, -7.09, 19.4], [-8.3, -2.56, 20.33], [-8.3, -4.44, 20.45], [-8.3, -1.97, 22.1], [-8.3, -0.09, 22.22], [-3.32, -9.56, 23.15], [-3.32, -7.4, 23.19], [-9.94, -4.94, 25.27], [-3.28, -7.08, 25.28], [-8.28, -2.55, 26.2], [-8.27, -4.42, 26.4], [-8.25, -1.96, 27.95], [-1.62, -5.04, 28.21], [-3.32, -9.78, 29.06], [-3.24, -7.61, 28.99], [-3.74, -0.93, 42.89], [-1.96, -0.6, 42.89], [-3.18, 0.72, 41.26], [-3.74, -0.93, 39.62], [-1.96, -0.6, 39.62], [-3.18, 0.72, 37.97], [-3.74, -0.92, 36.31], [-1.96, -0.6, 36.31], [-3.18, 0.71, 34.69], [-3.74, -0.91, 33.0], [-1.94, -0.58, 33.02], [-3.17, 0.63, 31.22], [-0.75, -1.92, 42.89], [-5.61, 3.35, 42.89], [-0.19, -0.27, 41.26], [-0.75, -1.91, 39.62], [-5.62, 3.35, 39.62], [-0.19, -0.27, 37.97], [-0.75, -1.91, 36.31], [-5.62, 3.35, 36.31], [-0.19, -0.27, 34.69], [-0.7, -1.91, 33.0], [-5.62, 3.35, 32.96], [-0.18, -0.21, 31.25], [-3.07, -3.89, 42.89], [-1.3, -3.56, 42.89], [-2.52, -2.24, 41.26], [-3.07, -3.89, 39.62], [-1.3, -3.56, 39.62], [-2.52, -2.24, 37.97], [-3.07, -3.88, 36.31], [-1.3, -3.56, 36.31], [-2.51, -2.24, 34.65], [-3.07, -3.9, 33.0], [-1.28, -3.59, 32.99], [-2.47, -2.21, 31.62], [-5.4, -5.86, 42.89], [-3.62, -5.53, 42.89], [-4.84, -4.22, 41.26], [-5.4, -5.86, 39.62], [-3.63, -5.53, 39.62], [-4.84, -4.21, 37.97], [-5.4, -5.86, 36.31], [-3.63, -5.53, 36.31], [-4.84, -4.21, 34.69], [-5.42, -5.84, 33.0], [-3.63, -5.51, 33.0], [-4.79, -4.23, 31.29], [-4.4, 2.03, 42.89], [-5.95, -7.5, 42.89], [-7.17, -6.19, 41.26], [-4.4, 2.04, 39.62], [-5.95, -7.5, 39.62], [-7.17, -6.19, 37.97], [-4.4, 2.04, 36.31], [-5.95, -7.51, 36.31], [-7.17, -6.18, 34.66], [-4.4, 2.02, 32.95], [-6.0, -7.52, 32.98], [-7.15, -6.13, 31.47], [-6.73, 0.06, 42.89], [-4.95, 0.39, 42.89], [-6.17, 1.7, 41.26], [-6.73, 0.06, 39.62], [-4.95, 0.39, 39.62], [-6.17, 1.71, 37.97], [-6.73, 0.06, 36.31], [-4.95, 0.39, 36.31], [-6.16, 1.7, 34.66], [-6.74, 0.05, 32.99], [-4.94, 0.39, 32.98], [-6.19, 1.63, 31.47], [-2.41, -6.85, 42.89], [-7.28, -1.58, 42.89], [-1.85, -5.2, 41.26], [-2.41, -6.85, 39.62], [-7.28, -1.58, 39.62], [-1.85, -5.2, 37.97], [-2.41, -6.84, 36.31], [-7.28, -1.59, 36.31], [-1.86, -5.2, 34.7], [-2.41, -6.81, 32.99], [-7.29, -1.57, 32.99], [-2.0, -5.13, 31.18], [-1.41, 1.04, 42.89], [-2.96, -8.49, 42.89], [-4.18, -7.18, 41.26], [-1.41, 1.05, 39.62], [-2.96, -8.49, 39.62], [-4.18, -7.17, 37.97], [-1.41, 1.05, 36.31], [-2.96, -8.49, 36.31], [-4.19, -7.17, 34.65], [-1.43, 1.04, 33.0], [-2.97, -8.5, 33.01], [-4.21, -7.18, 31.6], [-6.06, -2.9, 42.89], [-4.29, -2.57, 42.89], [-5.51, -1.26, 41.26], [-6.06, -2.9, 39.62], [-4.29, -2.57, 39.62], [-5.51, -1.25, 37.97], [-6.06, -2.9, 36.31], [-4.29, -2.57, 36.31], [-5.52, -1.25, 34.66], [-6.05, -2.9, 33.0], [-4.3, -2.58, 32.99], [-5.52, -1.26, 31.47], [-8.39, -4.88, 42.89], [-6.61, -4.54, 42.89], [-7.83, -3.23, 41.26], [-8.39, -4.87, 39.62], [-6.62, -4.54, 39.62], [-7.83, -3.23, 37.97], [-8.39, -4.87, 36.31], [-6.61, -4.55, 36.31], [-7.82, -3.23, 34.66], [-8.41, -4.88, 33.0], [-6.61, -4.53, 33.0], [-7.87, -3.21, 31.54]], "largest_force_eV_per_A": 0.056}, "run_times": ["structure search with the learned potential PET-MAD and D3 (280 atoms): 538 s on 16 vCPUs (AMD EPYC).", "r²SCAN+rVV10 potentials and edges of a bulk crystal in our DFT code (8 atoms): 4 s on 16 vCPUs (AMD EPYC).", "HSE06 band edges of a bulk crystal in our DFT code (8 atoms): 5 s on 16 vCPUs (AMD EPYC).", "r²SCAN+rVV10 relaxation of a slab in our DFT code, 5 runs (120 to 280 atoms): 117 to 679 s each on 16 vCPUs (AMD EPYC).", "r²SCAN+rVV10 single point of a slab in our DFT code, 2 runs (280 atoms): 288 to 402 s each on 60 vCPUs (AMD EPYC, Intel Xeon).", "r²SCAN+rVV10 single point of a slab in our DFT code, 3 runs (120 to 160 atoms): 87 to 216 s each on 16 vCPUs (AMD EPYC, Intel Xeon)."]}